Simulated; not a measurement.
{"formula": "NbS4", "space_group": "C2/c", "property": "Bader charges", "method": {"name": "r²SCAN+rVV10, with Bader's analysis of the density", "program": "our DFT code", "known_error": "In our tests on over 100 crystals, our DFT code's and VASP's mean charges of an element differed by 0.01 e in the median, and by about 0.3 e at most, in perchlorates, where our DFT code's match a calculation with all the electrons."}, "notes": ["A Bader charge is not an oxidation state: in a salt it's usually smaller, and in an alloy it also counts how the atoms share the space.", "Our own script averages the atoms' charges, and gives any maximum of the density on a bond between two like atoms of a non-metal or metalloid to those atoms."], "caution": "The crystal's structure or ground state is in some doubt; see the notes after the results.", "values": {"mean_charges_e": {"Nb": 1.7, "S": -0.42}, "mean_basin_volumes_Å3": {"Nb": 12.3, "S": 25.0}}, "structure": {"cell": {"a": 13.258, "b": 10.489, "c": 7.012, "beta": 112.76}, "sites": [["Nb", "8f", 0.133, 0.2516, 0.3828], ["S", "8f", 0.0114, 0.1539, 0.0191], ["S", "8f", 0.0301, 0.3488, 0.0362], ["S", "8f", 0.2264, 0.3098, 0.7564], ["S", "8f", 0.2474, 0.4407, 0.5559]], "relaxed_in": "r²SCAN+rVV10", "starting_structure": "a guess, made by putting other elements into another crystal's structure, and relaxing or resizing it with learned potentials"}, "ground_state": {"method": "r²SCAN+rVV10", "program": "our DFT code", "energy_above_hull_meV_per_atom": 16, "magnetic_order": "none"}, "notes_on_the_results": {"notes": ["The remaining notes are on the crystal's structure and ground state.", "Learned potentials relaxed some other structures of this formula and put them higher, and DFT didn't calculate them, so one may still be lower.", "At its size, the gap in r²SCAN+rVV10 is typically 20 to 40% too narrow, by our tests, and can be under half the real one."]}, "run_times": {"this_property": ["Our DFT code, r²SCAN+rVV10 single point with Bader charges (20 atoms, 96 k-points): 12 s on 16 vCPUs (AMD EPYC)."]}}